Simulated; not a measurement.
{"formula": "Lu4N2S3", "space_group": "C2/m", "property": "Bader charges", "method": {"name": "r²SCAN, with Bader's analysis of the density", "program": "our DFT code", "known_error": "In our tests on over 100 crystals, our DFT code's and VASP's mean charges of an element differed by 0.01 e in the median, and by about 0.3 e at most, in perchlorates, where our DFT code's match a calculation with all the electrons."}, "notes": ["A Bader charge is not an oxidation state: in a salt it's usually smaller, and in an alloy it also counts how the atoms share the space.", "Our own script averages the atoms' charges, and gives any maximum of the density on a bond between two like atoms of a non-metal or metalloid to those atoms.", "The remaining notes are on the crystal's structure and ground state.", "The gap in r²SCAN is typically 20 to 30% too narrow, by our tests."], "caution": "The crystal's structure or ground state is in some doubt; see the notes after the results.", "structure": {"cell": {"a": 12.566, "b": 3.72, "c": 9.575, "beta": 127.72}, "sites": [["Lu", "4i", 0.237, 0, 0.3508], ["Lu", "4i", 0.4365, 0, 0.1471], ["N", "4i", 0.3586, 0, 0.6368], ["S", "2a", 0, 0, 0], ["S", "4i", 0.1753, 0, 0.784]], "relaxed_in": "r²SCAN", "starting_structure": "a guess, made by putting other elements into another crystal's structure, and relaxing or resizing it with learned potentials"}, "values": {"mean_charges_e": {"Lu": 1.97, "N": -1.83, "S": -1.41}, "mean_basin_volumes_Å3": {"Lu": 13.7, "N": 17.9, "S": 28.7}}, "ground_state": {"method": "r²SCAN", "program": "our DFT code", "energy_above_hull_meV_per_atom": 15, "magnetic_order": "none"}, "notes_on_the_results": {"notes": ["The remaining notes are on the crystal's structure and ground state.", "Learned potentials relaxed some other structures of this formula and put them higher, and DFT didn't calculate them, so one may still be lower."]}, "run_times": {"this_property": ["Our DFT code, r²SCAN single point with Bader charges (9 atoms, 225 k-points): 26 s on 4 vCPUs (Intel Xeon)."]}}